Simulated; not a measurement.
{"series": "OH replaced by F, on a rearranged form of amorphous InGaZnO₄ with OH", "what_changes": "the coverage", "about": "These values are gathered from the members' own records, and the series may have further members that aren't given here. A pair of members is compared in the methods that have both. The methods disagree on it if two put it in opposite orders, each by more than any stated margin, and it's otherwise too close to tell if one is within that margin. Signs are counted likewise. A percentage is null where the mean size is within the margin. Agreement between methods doesn't show that they're right.", "quantities": [{"quantity": "the mean energy of OH(surface) + HF(g) → F(surface) + H₂O(g), in eV", "methods_and_checks": ["r²SCAN+rVV10, on the lowest structures that a search on learned potentials and DFT's relaxations found. A mean or a change counts from the starting surface. RPBE, rev-vdW-DF2 and HSE06 are single points on the r²SCAN+rVV10 structures and lattice, and of those only rev-vdW-DF2 has dispersion. The cell keeps the untreated lattice, so a modified layer can be strained. Energies have no zero-point, thermal or spin–orbit terms, and none is a barrier. These values haven't been checked against measurements. The starting surface is a rearranged form, which a search with nothing added found below the surface as it was first made."], "members": [{"member": "0.9 per nm²", "note": "The added atoms lie on the surface, and break none of its back bonds.", "r²SCAN+rVV10": -0.38, "RPBE": -0.48, "rev-vdW-DF2": -0.35, "HSE06": -0.44}, {"member": "1.7 per nm²", "note": "The added atoms lie on the surface, and break none of its back bonds.", "r²SCAN+rVV10": -0.34, "RPBE": -0.52, "rev-vdW-DF2": -0.37, "HSE06": -0.42}, {"member": "3.4 per nm²", "note": "The added atoms lie on the surface, and break none of its back bonds.", "r²SCAN+rVV10": -0.24, "RPBE": -0.34, "rev-vdW-DF2": -0.22, "HSE06": -0.28}, {"member": "5.2 per nm²", "note": "The added atoms lie on the surface, and break none of its back bonds.", "r²SCAN+rVV10": -0.19, "RPBE": -0.27, "rev-vdW-DF2": -0.15, "HSE06": -0.22}, {"member": "6.9 per nm²", "note": "Back bonds broken in the cell, besides those of the atoms that were exchanged: 0. Added atoms that lie beneath a neighbour: 1.", "r²SCAN+rVV10": -0.14, "RPBE": -0.23, "rev-vdW-DF2": -0.11, "HSE06": -0.17}], "agreement": {"margin": 0.03, "all methods": {"on_each_member's_sign": {"agree": 5, "disagree": 0}, "on_each_pair's_order": {"agree": 9, "disagree": 1}}, "RPBE against r²SCAN+rVV10": {"on_each_member's_sign": {"agree": 5, "disagree": 0}, "on_each_pair's_order": {"agree": 9, "disagree": 1}, "mean_difference": -0.11, "mean_absolute_difference_as_percent_of_the_mean_size": 42.6, "mean_absolute_difference_in_changes_between_members_as_percent_of_their_mean_size": 33.3}, "rev-vdW-DF2 against r²SCAN+rVV10": {"on_each_member's_sign": {"agree": 5, "disagree": 0}, "on_each_pair's_order": {"agree": 9, "disagree": 0, "too_close_to_tell": 1}, "mean_difference": 0.018, "mean_absolute_difference_as_percent_of_the_mean_size": 11.6, "mean_absolute_difference_in_changes_between_members_as_percent_of_their_mean_size": 23.8}, "HSE06 against r²SCAN+rVV10": {"on_each_member's_sign": {"agree": 5, "disagree": 0}, "on_each_pair's_order": {"agree": 9, "disagree": 0, "too_close_to_tell": 1}, "mean_difference": -0.048, "mean_absolute_difference_as_percent_of_the_mean_size": 18.6, "mean_absolute_difference_in_changes_between_members_as_percent_of_their_mean_size": 20.6}}}, {"quantity": "the rise of the vacuum level over the slab's inside, in eV", "methods_and_checks": [{"for": ["0.9 per nm²", "1.7 per nm²", "3.4 per nm²", "5.2 per nm²"], "about": "r²SCAN+rVV10, on the lowest structures that a search on learned potentials and DFT's relaxations found. A mean or a change counts from the starting surface. RPBE, rev-vdW-DF2 and HSE06 are single points on the r²SCAN+rVV10 structures and lattice, and of those only rev-vdW-DF2 has dispersion. The cell keeps the untreated lattice, so a modified layer can be strained. Energies have no zero-point, thermal or spin–orbit terms, and none is a barrier. These values haven't been checked against measurements. The starting surface is a rearranged form, which a search with nothing added found below the surface as it was first made."}, {"for": ["6.9 per nm²"], "about": "r²SCAN+rVV10, on the lowest structures that a search on learned potentials and DFT's relaxations found. A mean or a change counts from the starting surface. RPBE, rev-vdW-DF2 and HSE06 are single points on the r²SCAN+rVV10 structures and lattice, and of those only rev-vdW-DF2 has dispersion. The cell keeps the untreated lattice, so a modified layer can be strained. Energies have no zero-point, thermal or spin–orbit terms, and none is a barrier. These values haven't been checked against measurements. The starting surface is a rearranged form, which a search with nothing added found below the surface as it was first made. A rebuilt layer's shift of levels depends on the structure that its search ended in, which all the methods share. In 76 such layers a second search moved it by a mean 22% (0.24 eV) in r²SCAN+rVV10, and by up to 2 eV, with a change of sign. It moved 78 plain overlayers' shifts by a mean 4%, and seven of those by 0.05 to 0.5 eV."}], "members": [{"member": "0.9 per nm²", "r²SCAN+rVV10": 0.07, "RPBE": 0.06, "rev-vdW-DF2": 0.06, "HSE06": 0.06}, {"member": "1.7 per nm²", "r²SCAN+rVV10": 0.53, "RPBE": 0.51, "rev-vdW-DF2": 0.52, "HSE06": 0.55}, {"member": "3.4 per nm²", "r²SCAN+rVV10": 0.94, "RPBE": 0.91, "rev-vdW-DF2": 0.93, "HSE06": 0.96}, {"member": "5.2 per nm²", "r²SCAN+rVV10": 1.41, "RPBE": 1.36, "rev-vdW-DF2": 1.39, "HSE06": 1.44}, {"member": "6.9 per nm²", "r²SCAN+rVV10": 1.74, "RPBE": 1.68, "rev-vdW-DF2": 1.71, "HSE06": 1.77}], "agreement": {"margin": 0.03, "all methods": {"on_each_member's_sign": {"agree": 5, "disagree": 0}, "on_each_pair's_order": {"agree": 10, "disagree": 0}}, "RPBE against r²SCAN+rVV10": {"on_each_member's_sign": {"agree": 5, "disagree": 0}, "on_each_pair's_order": {"agree": 10, "disagree": 0}, "mean_difference": -0.034, "mean_absolute_difference_as_percent_of_the_mean_size": 3.6, "mean_absolute_difference_in_changes_between_members_as_percent_of_their_mean_size": 3.1}, "rev-vdW-DF2 against r²SCAN+rVV10": {"on_each_member's_sign": {"agree": 5, "disagree": 0}, "on_each_pair's_order": {"agree": 10, "disagree": 0}, "mean_difference": -0.016, "mean_absolute_difference_as_percent_of_the_mean_size": 1.7, "mean_absolute_difference_in_changes_between_members_as_percent_of_their_mean_size": 1.2}, "HSE06 against r²SCAN+rVV10": {"on_each_member's_sign": {"agree": 5, "disagree": 0}, "on_each_pair's_order": {"agree": 10, "disagree": 0}, "mean_difference": 0.018, "mean_absolute_difference_as_percent_of_the_mean_size": 2.3, "mean_absolute_difference_in_changes_between_members_as_percent_of_their_mean_size": 2.1}}}, {"quantity": "the energy to take off ZnF₂(g), in eV", "methods_and_checks": ["r²SCAN+rVV10. Each value is one local removal from the lowest structure that a search found, with ligands from within 5 Å. What stays behind was only relaxed, so a value is an upper bound, and can jump by several eV between members with the atom that was within reach and how well its hole heals. All the methods share those structures, so their agreement doesn't make such a jump a trend in etching. None has been checked against a measurement. RPBE, rev-vdW-DF2 and HSE06 are single points on the r²SCAN+rVV10 structures and lattice, and of those only rev-vdW-DF2 has dispersion. The cell keeps the untreated lattice, so a modified layer can be strained. Energies have no zero-point, thermal or spin–orbit terms, and none is a barrier."], "members": [{"member": "1.7 per nm²", "note": "Bonds cut: 4 Zn–O, 1 Ga–F and 1 In–F. It had none of its 2 ligands, and took 2 from other atoms. With the rest in its lowest known form it would be 3.98 eV in r²SCAN+rVV10.", "r²SCAN+rVV10": 4.94, "RPBE": 3.37, "rev-vdW-DF2": 4.3, "HSE06": 4.26}, {"member": "3.4 per nm²", "note": "Bonds cut: 3 Zn–O, 1 In–F and 1 Zn–F. It had 1 of its 2 ligands, and took 1 from other atoms.", "r²SCAN+rVV10": 4.2, "RPBE": 2.84, "rev-vdW-DF2": 3.58, "HSE06": 3.66}, {"member": "5.2 per nm²", "note": "Bonds cut: 2 Zn–O, 1 Zn–F and 1 Ga–F. It had 2 of its 2 ligands already. With the rest in its lowest known form it would be 4.30 eV in r²SCAN+rVV10.", "r²SCAN+rVV10": 4.74, "RPBE": 2.94, "rev-vdW-DF2": 3.91, "HSE06": 4.11}, {"member": "6.9 per nm²", "note": "Bonds cut: 3 Zn–O, 1 Zn–F and 1 In–F. It had 2 of its 2 ligands already. With the rest in its lowest known form it would be 4.04 eV in r²SCAN+rVV10.", "r²SCAN+rVV10": 4.22, "RPBE": 2.33, "rev-vdW-DF2": 3.43, "HSE06": 3.37}], "agreement": {"margin": 0.03, "all methods": {"on_each_member's_sign": {"agree": 4, "disagree": 0}, "on_each_pair's_order": {"agree": 5, "disagree": 0, "too_close_to_tell": 1}}, "RPBE against r²SCAN+rVV10": {"on_each_member's_sign": {"agree": 4, "disagree": 0}, "on_each_pair's_order": {"agree": 5, "disagree": 0, "too_close_to_tell": 1}, "mean_difference": -1.66, "mean_absolute_difference_as_percent_of_the_mean_size": 36.6, "mean_absolute_difference_in_changes_between_members_as_percent_of_their_mean_size": 66.4}, "rev-vdW-DF2 against r²SCAN+rVV10": {"on_each_member's_sign": {"agree": 4, "disagree": 0}, "on_each_pair's_order": {"agree": 5, "disagree": 0, "too_close_to_tell": 1}, "mean_difference": -0.72, "mean_absolute_difference_as_percent_of_the_mean_size": 15.9, "mean_absolute_difference_in_changes_between_members_as_percent_of_their_mean_size": 28.5}, "HSE06 against r²SCAN+rVV10": {"on_each_member's_sign": {"agree": 4, "disagree": 0}, "on_each_pair's_order": {"agree": 5, "disagree": 0, "too_close_to_tell": 1}, "mean_difference": -0.675, "mean_absolute_difference_as_percent_of_the_mean_size": 14.9, "mean_absolute_difference_in_changes_between_members_as_percent_of_their_mean_size": 35.8}}}, {"quantity": "the energy to take off InF₃(g), in eV", "methods_and_checks": ["r²SCAN+rVV10. Each value is one local removal from the lowest structure that a search found, with ligands from within 5 Å. What stays behind was only relaxed, so a value is an upper bound, and can jump by several eV between members with the atom that was within reach and how well its hole heals. All the methods share those structures, so their agreement doesn't make such a jump a trend in etching. None has been checked against a measurement. RPBE, rev-vdW-DF2 and HSE06 are single points on the r²SCAN+rVV10 structures and lattice, and of those only rev-vdW-DF2 has dispersion. The cell keeps the untreated lattice, so a modified layer can be strained. Energies have no zero-point, thermal or spin–orbit terms, and none is a barrier."], "members": [{"member": "3.4 per nm²", "note": "Bonds cut: 4 In–O, 1 Ga–F and 2 Zn–F. It had 2 of its 3 ligands, and took 1 from other atoms.", "r²SCAN+rVV10": 6.29, "RPBE": 4.02, "rev-vdW-DF2": 5.34, "HSE06": 5.38}, {"member": "5.2 per nm²", "note": "Bonds cut: 3 In–O, 2 Ga–F and 1 Zn–F. It had 3 of its 3 ligands already.", "r²SCAN+rVV10": 5.35, "RPBE": 3.28, "rev-vdW-DF2": 4.49, "HSE06": 4.41}, {"member": "6.9 per nm²", "note": "Bonds cut: 3 In–O, 2 Ga–F and 1 Zn–F. It had 3 of its 3 ligands already.", "r²SCAN+rVV10": 5.17, "RPBE": 3.06, "rev-vdW-DF2": 4.31, "HSE06": 4.21}], "agreement": {"margin": 0.03, "all methods": {"on_each_member's_sign": {"agree": 3, "disagree": 0}, "on_each_pair's_order": {"agree": 3, "disagree": 0}}, "RPBE against r²SCAN+rVV10": {"on_each_member's_sign": {"agree": 3, "disagree": 0}, "on_each_pair's_order": {"agree": 3, "disagree": 0}, "mean_difference": -2.15, "mean_absolute_difference_as_percent_of_the_mean_size": 38.4, "mean_absolute_difference_in_changes_between_members_as_percent_of_their_mean_size": 17.9}, "rev-vdW-DF2 against r²SCAN+rVV10": {"on_each_member's_sign": {"agree": 3, "disagree": 0}, "on_each_pair's_order": {"agree": 3, "disagree": 0}, "mean_difference": -0.89, "mean_absolute_difference_as_percent_of_the_mean_size": 15.9, "mean_absolute_difference_in_changes_between_members_as_percent_of_their_mean_size": 8.0}, "HSE06 against r²SCAN+rVV10": {"on_each_member's_sign": {"agree": 3, "disagree": 0}, "on_each_pair's_order": {"agree": 3, "disagree": 0}, "mean_difference": -0.937, "mean_absolute_difference_as_percent_of_the_mean_size": 16.7, "mean_absolute_difference_in_changes_between_members_as_percent_of_their_mean_size": 4.5}}}, {"quantity": "the energy to take off GaF₃(g), in eV", "methods_and_checks": ["r²SCAN+rVV10. Each value is one local removal from the lowest structure that a search found, with ligands from within 5 Å. What stays behind was only relaxed, so a value is an upper bound, and can jump by several eV between members with the atom that was within reach and how well its hole heals. All the methods share those structures, so their agreement doesn't make such a jump a trend in etching. None has been checked against a measurement. RPBE, rev-vdW-DF2 and HSE06 are single points on the r²SCAN+rVV10 structures and lattice, and of those only rev-vdW-DF2 has dispersion. The cell keeps the untreated lattice, so a modified layer can be strained. Energies have no zero-point, thermal or spin–orbit terms, and none is a barrier."], "members": [{"member": "3.4 per nm²", "note": "Bonds cut: 3 Ga–O, 1 Ga–F and 2 In–F. It had 1 of its 3 ligands, and took 2 from other atoms. With the rest in its lowest known form it would be 4.88 eV in r²SCAN+rVV10.", "r²SCAN+rVV10": 6.82, "RPBE": 4.38, "rev-vdW-DF2": 5.83, "HSE06": 5.82}, {"member": "5.2 per nm²", "note": "Bonds cut: 3 Ga–O, 3 In–F, 1 Ga–F and 1 Zn–F. It had 1 of its 3 ligands, and took 2 from other atoms. With the rest in its lowest known form it would be 4.64 eV in r²SCAN+rVV10.", "r²SCAN+rVV10": 6.11, "RPBE": 3.64, "rev-vdW-DF2": 5.04, "HSE06": 5.04}, {"member": "6.9 per nm²", "note": "Bonds cut: 3 Ga–O and 4 Zn–F. It had 1 of its 3 ligands, and took 2 from other atoms. With the rest in its lowest known form it would be 5.35 eV in r²SCAN+rVV10.", "r²SCAN+rVV10": 6.18, "RPBE": 4.35, "rev-vdW-DF2": 5.33, "HSE06": 5.58}], "agreement": {"margin": 0.03, "all methods": {"on_each_member's_sign": {"agree": 3, "disagree": 0}, "on_each_pair's_order": {"agree": 2, "disagree": 0, "too_close_to_tell": 1}}, "RPBE against r²SCAN+rVV10": {"on_each_member's_sign": {"agree": 3, "disagree": 0}, "on_each_pair's_order": {"agree": 2, "disagree": 0, "too_close_to_tell": 1}, "mean_difference": -2.25, "mean_absolute_difference_as_percent_of_the_mean_size": 35.3, "mean_absolute_difference_in_changes_between_members_as_percent_of_their_mean_size": 90.1}, "rev-vdW-DF2 against r²SCAN+rVV10": {"on_each_member's_sign": {"agree": 3, "disagree": 0}, "on_each_pair's_order": {"agree": 3, "disagree": 0}, "mean_difference": -0.97, "mean_absolute_difference_as_percent_of_the_mean_size": 15.2, "mean_absolute_difference_in_changes_between_members_as_percent_of_their_mean_size": 31.0}, "HSE06 against r²SCAN+rVV10": {"on_each_member's_sign": {"agree": 3, "disagree": 0}, "on_each_pair's_order": {"agree": 3, "disagree": 0}, "mean_difference": -0.89, "mean_absolute_difference_as_percent_of_the_mean_size": 14.0, "mean_absolute_difference_in_changes_between_members_as_percent_of_their_mean_size": 66.2}}}]}